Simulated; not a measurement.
{"formula": "NaLa3SiS7", "space_group": "P6_3", "property": "band gap", "method": {"name": "HSE06, without phonons or spin–orbit coupling, but for the values that name the coupling", "program": "dft", "known_error": "In our tests on 150 semiconductors to which it gave 1 to 4 eV, HSE06 missed the measured gap by 0.3 eV on average, and was up to about 1 eV too narrow in ionic ones."}, "structure": {"cell": {"a": 10.471, "c": 5.823}, "sites": [["Na", "2a", 0, 0, 0], ["La", "6c", 0.1217, 0.3603, 0.2373], ["Si", "2b", "1/3", "2/3", 0.6496], ["S", "2b", "1/3", "2/3", 0.0107], ["S", "6c", 0.0838, 0.2538, 0.751], ["S", "6c", 0.1191, 0.5943, 0.5089]], "relaxed_in": "r²SCAN", "starting_structure": "a guess, made by putting other elements into another crystal's structure, and relaxing or resizing it with learned potentials"}, "values": {"band_gap_eV": 2.92, "gap_type": "indirect", "valence_top_at": "Γ", "conduction_bottom_at": "K", "least_direct_gap_eV": 3.1, "least_direct_gap_at": "M", "band_gap_with_spin_orbit_eV": 2.89}, "ground_state": {"method": "r²SCAN", "program": "dft", "energy_above_hull_meV_per_atom": 0, "band_gap_eV": 2.4, "magnetic_order": "none"}, "notes_on_the_results": {"notes": ["The gap with spin–orbit coupling is HSE06's, less the 0.03 eV that the coupling takes from the gap in r²SCAN on this structure."]}, "run_times": {"this_property": ["HSE06 single point with band energies (24 atoms, 36 k-points, bands at 2 k-points): 40 s on 32 vCPUs (Intel Xeon).", "r²SCAN+SOC single point with band energies (24 atoms, 36 k-points, with a search for the band edges over many further k-points): 5.0 min on 16 vCPUs (Intel Xeon).", "Together these used 1.7 vCPU-hours.", "Of these, the runs added for a study of the band edges with spin–orbit coupling (methods run: r²SCAN+SOC) used 80 vCPU-minutes.", "A calculation may also rest on runs that weren't added for it."]}}